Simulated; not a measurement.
{"material": "Pnma P₂O₅(100) on Amm2 BaTiO₃(010)", "family": "junctions of semiconductors and insulators", "design": {"substrate": "BaTiO3 Amm2", "film": "P2O5", "fit": 1}, "method": "One abrupt interface between two stoichiometric slabs in vacuum, at 0 K, with the film strained to the substrate. Indices are on the axes of each space group's standard setting. Each crystal was relaxed beforehand in r²SCAN+rVV10 in VASP. The learned potential PET-MAD ranked its faces and endings, and with D3 chose the arrangement, and but for magnetic metals and some other magnets set the film's thinning and inner displacements and each slab's far face, which DFT holds as they are. r²SCAN+rVV10 in our DFT code (PAW, 480 eV, dipole correction) relaxed up to 6 Å on each side of the interface, and the same atoms of each slab alone, for up to three pairs of endings. The values are those of the pair with the highest work of separation less the cost of its two cuts, which is the potential's less what the bare slabs gain in DFT. Band edges are those of the unstrained bulk crystals in HSE06, plus any spin–orbit shift from r²SCAN in VASP, lined up by the atoms' potentials in each slab's middle, and followed to the interface along any field there.", "check_against_measurements": {"summary": "The valence offsets were compared with published measurements on 103 pairs, whatever face was measured, and the conduction offsets on 40, many of them derived from measured gaps. They were 0.91 and 0.93 eV off (root mean square). Half of the valence offsets were within 0.38 eV, but 19 missed by over 1 eV, and the worst by 3.9 eV. Sorted afterwards, those with a face that is said to be made neutral by a partly filled plane, or with a warning of a field, did no better than predicting no change, and those with a gap of over 6 eV were about 1.2 eV off. The work and the dipole are unchecked. About a fifth of the library was added after this comparison: most of its magnets, ordered alloys and semimetals, every crystal of over 24 atoms, and those with Pr, Nd or a noble gas.", "properties": {"valence offset": {"bar": "missed, with a mean error in a change of 0.92 eV, against a bar of 0.35 and 1.76 for predicting no change", "least_change_taken_as_resolved": "0.95 eV"}, "conduction offset": {"bar": "missed, with a mean error in a change of 0.70 eV, against a bar of 0.35 and 1.42 for predicting no change", "least_change_taken_as_resolved": "0.95 eV"}}}, "warnings": ["Only those faces of P₂O₅ that have small cells were tried, so it may have one of lower energy.", "Nothing tests how far the two crystals would react in time, or whether this interface could be grown. Other faces, endings or oxygen contents can give very different values."], "caution": "Some of these results are doubtful; see the notes after them.", "substrate": {"formula": "BaTiO3", "space_group": "Amm2", "lattice_lengths_A": [3.972, 5.668, 5.683], "face": "(010)", "cells_in_the_ending": 1, "outer_planes_before_relaxing": "O, BaTiO at 1.4 Å, O₂ at 2.8 Å (the cut goes through a plane of O₂, and leaves it partly filled, with O)", "on_the_relaxed_bare_face": "each element's outermost atom lies at a depth of 0.0 Å for O, 1.1 Å for Ba and 1.2 Å for Ti", "hse06_gap_eV": 3.52, "r2scan_rvv10_gap_without_spin_orbit_coupling_eV": 2.44, "spin_orbit_coupling_included": true, "bare_ionisation_energy_eV": 6.99, "bare_electron_affinity_eV": 3.47}, "film": {"formula": "P2O5", "space_group": "Pnma", "lattice_lengths_A": [9.046, 4.888, 7.095], "face": "(100)", "cells_in_the_ending": 1, "outer_planes_before_relaxing": "O, P at 1.4 Å, O₃ at 1.7 Å, PO at 2.6 Å", "on_the_relaxed_bare_face": "each element's outermost atom lies at a depth of 0.0 Å for O and 1.3 Å for P", "note": "The lattice lengths are the unstrained crystal's, and the bare levels the strained film's.", "hse06_gap_eV": 7.61, "r2scan_rvv10_gap_without_spin_orbit_coupling_eV": 6.35, "spin_orbit_coupling_included": false, "bare_ionisation_energy_eV": 10.85, "bare_electron_affinity_eV": 3.25}, "fit": "2 cells of P₂O₅(100) on 3 of BaTiO₃(010), with [001] along [10-1], in 67.7 Å² and 217 atoms; the film is strained by +0.1% and −2.4% in the plane and +0.8% along its normal", "values": {"valence_offset_eV": -1.94, "conduction_offset_eV": 2.15, "work_of_separation_J_per_m2": 1.17, "shortest_distance_across_A": 1.5, "interface_dipole_eV": 1.93, "alignment": "straddling (type I), with the lower conduction edge in BaTiO₃ and the higher valence edge in BaTiO₃"}, "standard_errors": {}, "definitions": {"valence_offset_eV": "The film's valence edge less the substrate's.", "conduction_offset_eV": "The film's conduction edge less the substrate's.", "work_of_separation_J_per_m2": "The energy to part the interface into two relaxed slabs, with the film still strained.", "shortest_distance_across_A": "The shortest distance between an atom of the substrate and one of the film.", "interface_dipole_eV": "How far joining raises the film's levels against the substrate's, from where a common vacuum level puts them."}, "search": ["the learned potential PET-MAD, with D3's dispersion, relaxed 32 placings, and has a work of separation of 0.90 J/m² for this one", "BaTiO₃ ends, before relaxing and in one cell of its face, in O, BaTiO at 1.4 Å, O₂ at 2.8 Å (the cut goes through a plane of O₂, and leaves it partly filled, with O)", "P₂O₅ ends, before relaxing and in one cell of its face, in O, P at 1.4 Å, O₃ at 1.7 Å, PO at 2.6 Å"], "other_endings": [], "bonding": "shortest distance across 1.50 Å (P–O, the film's atom first); contacts within 1.17 times their covalent radii and 0.7 Å of both atoms' shortest: P–O 1.5 per nm² at 1.50 Å, O–Ti 3.0 per nm² at 2.15–2.33 Å, O–Ba 5.9 per nm² at 2.75–2.93 Å, P–Ba 1.5 per nm² at 3.51 Å", "structure": {"cell_A": [[3.972, 5.683, 0.0], [-7.943, 5.683, 0.0], [0.0, 0.0, 53.76]], "symbols": "O Ba Ti O O O Ba Ti O O O Ba Ti O O O Ba Ti O O O Ba Ti O O O Ba Ti O O O Ba Ti O O O Ba Ti O O O Ba Ti O O O Ba Ti O O O Ba Ti O O O Ba Ti O O O Ba Ti O O O Ba Ti O O O Ba Ti O O O Ba Ti O O O Ba Ti O O O Ba Ti O O O Ba Ti O O O Ba Ti O O O Ba Ti O O O P O O O O P P O O O O P O O P O O O O P P O O O O P O O P O O O O P P O O O O P O O P O O O O P P O O O O P O O P O O O O P P O O O O P O O P O O O O P P O O O O P O O P O O O O P P O O O O P O O P O O O O P P O O O O P O", "substrate_atoms": 105, "positions_from_the_learned_potential_A": [[-1.99, 7.1, 7.36], [-3.97, 5.69, 8.42], [-1.98, 8.31, 8.61], [-3.98, 8.7, 8.52], [-1.99, 7.2, 10.03], [-5.96, 4.43, 9.91], [-3.97, 8.54, 11.41], [-5.95, 5.6, 11.35], [-3.97, 5.75, 11.36], [-5.96, 4.35, 12.77], [-1.99, 7.2, 12.82], [-3.97, 5.69, 14.21], [-1.99, 8.47, 14.21], [-3.97, 8.6, 14.21], [-1.99, 7.2, 15.61], [-5.96, 4.35, 15.65], [-3.97, 8.53, 17.05], [-5.96, 5.62, 17.05], [-3.97, 5.76, 17.05], [-5.96, 4.35, 18.44], [-1.99, 7.2, 18.49], [-3.97, 5.69, 19.88], [-1.99, 8.47, 19.88], [-3.97, 8.6, 19.88], [-1.98, 7.18, 21.25], [-5.96, 4.34, 21.33], [-3.95, 8.52, 22.71], [-5.87, 5.6, 22.78], [-3.99, 5.75, 22.72], [-5.95, 4.41, 24.15], [-1.97, 7.19, 24.05], [-4.0, 5.7, 25.98], [-1.99, 8.29, 25.56], [-3.99, 8.53, 25.45], [-1.88, 7.01, 26.71], [-5.96, 7.1, 7.36], [0.0, 0.01, 8.42], [-5.95, 8.31, 8.61], [-0.0, 3.01, 8.52], [-5.96, 7.2, 10.03], [1.98, 4.43, 9.91], [0.0, 2.85, 11.41], [1.99, 5.6, 11.35], [-0.0, 0.06, 11.36], [1.99, 4.35, 12.77], [-5.96, 7.2, 12.82], [0.0, 0.01, 14.21], [-5.96, 8.47, 14.21], [0.0, 2.92, 14.21], [-5.96, 7.2, 15.61], [1.99, 4.35, 15.65], [0.0, 2.85, 17.05], [1.99, 5.62, 17.05], [0.0, 0.08, 17.05], [1.99, 4.35, 18.44], [-5.96, 7.2, 18.49], [0.0, 0.01, 19.88], [-5.96, 8.47, 19.88], [0.0, 2.92, 19.88], [-5.96, 7.21, 21.23], [1.97, 4.35, 21.33], [0.02, 2.85, 22.66], [2.04, 5.58, 22.73], [-0.05, 0.07, 22.71], [1.97, 4.41, 24.16], [-6.01, 7.19, 24.02], [-3.95, 11.32, 25.64], [-5.95, 8.31, 25.46], [-0.07, 2.97, 25.51], [-6.03, 7.13, 26.69], [1.98, 7.1, 7.36], [0.0, 5.69, 8.42], [-1.98, 2.63, 8.61], [-3.98, 3.01, 8.52], [-1.99, 1.51, 10.03], [-1.99, 4.43, 9.91], [-3.97, 2.85, 11.41], [-1.98, 5.6, 11.35], [-0.0, 5.75, 11.36], [-1.99, 4.35, 12.77], [-1.99, 1.51, 12.82], [0.0, 5.69, 14.21], [-1.99, 2.78, 14.21], [-3.97, 2.92, 14.21], [-1.99, 1.51, 15.61], [-1.99, 4.35, 15.65], [-3.97, 2.85, 17.05], [-1.99, 5.62, 17.05], [-0.0, 5.76, 17.05], [-1.99, 4.35, 18.44], [-1.99, 1.51, 18.49], [0.0, 5.69, 19.88], [-1.99, 2.78, 19.88], [-3.97, 2.92, 19.88], [-2.0, 1.53, 21.25], [-1.99, 4.35, 21.36], [-3.99, 2.87, 22.68], [-1.92, 5.66, 22.75], [-0.04, 5.74, 22.73], [-2.0, 4.4, 24.24], [-2.01, 1.51, 24.1], [0.08, 5.61, 25.79], [-2.0, 2.81, 25.31], [-3.94, 2.98, 25.51], [-2.05, 1.66, 26.91], [-0.88, 6.98, 46.4], [-1.33, 6.49, 45.12], [-2.9, 6.47, 44.9], [-0.96, 4.98, 44.8], [-3.38, 3.55, 44.62], [-0.83, 7.23, 43.81], [0.07, 4.26, 43.85], [-3.9, 2.81, 43.5], [-0.77, 2.98, 43.46], [0.65, 5.05, 42.79], [-0.88, 0.73, 42.49], [-2.86, 2.14, 42.5], [-1.32, 2.21, 42.21], [-2.3, 5.09, 41.9], [-1.01, 2.67, 40.87], [-1.99, 5.5, 40.54], [-2.41, 6.97, 40.18], [-0.45, 5.54, 40.22], [-0.03, 8.33, 40.02], [-2.55, 4.67, 39.34], [0.55, 4.85, 39.21], [-3.43, 3.43, 38.95], [1.42, 6.1, 38.83], [-0.03, 4.08, 38.15], [-0.46, 1.28, 37.95], [-2.42, 2.7, 37.99], [1.98, 6.92, 37.63], [-0.97, 6.97, 37.33], [1.67, 6.52, 36.27], [-1.28, 6.56, 35.97], [-2.81, 6.51, 35.66], [-0.84, 5.1, 35.63], [-3.24, 3.72, 35.46], [-0.72, 7.39, 34.78], [0.16, 4.37, 34.66], [-3.81, 2.94, 34.39], [-0.72, 3.13, 34.28], [0.74, 5.15, 33.59], [-0.85, 0.83, 33.43], [-2.82, 2.25, 33.39], [-1.28, 2.3, 33.09], [-2.26, 5.13, 32.79], [-0.96, 2.72, 31.73], [-1.96, 5.5, 31.42], [-2.44, 6.98, 31.07], [-0.43, 5.57, 31.09], [-0.04, 8.37, 30.85], [-2.56, 4.71, 30.23], [0.54, 4.94, 30.01], [-3.22, 3.32, 29.82], [1.36, 6.22, 29.63], [-0.06, 4.22, 28.91], [-0.28, 1.21, 28.69], [-2.21, 2.65, 28.94], [2.17, 6.61, 28.26], [2.25, 5.18, 27.66], [-4.85, 9.83, 46.4], [-5.3, 9.33, 45.12], [1.07, 3.63, 44.9], [-4.93, 7.83, 44.8], [-7.35, 6.39, 44.62], [-4.8, 10.07, 43.81], [-3.9, 7.1, 43.85], [-7.87, 5.65, 43.5], [-4.74, 5.83, 43.46], [-3.32, 7.89, 42.79], [-4.85, 3.57, 42.49], [-6.83, 4.98, 42.5], [-5.3, 5.05, 42.21], [-6.28, 7.93, 41.9], [-4.98, 5.51, 40.87], [-5.96, 8.34, 40.54], [1.56, 4.12, 40.18], [-4.42, 8.38, 40.22], [-4.0, 11.17, 40.02], [-6.53, 7.51, 39.34], [-3.43, 7.7, 39.21], [-7.4, 6.27, 38.95], [-2.55, 8.94, 38.83], [-4.0, 6.92, 38.15], [-4.43, 4.12, 37.95], [-6.39, 5.54, 37.99], [-1.99, 9.77, 37.63], [-4.94, 9.81, 37.33], [-2.3, 9.36, 36.27], [-5.25, 9.4, 35.97], [1.16, 3.67, 35.66], [-4.81, 7.94, 35.63], [-7.21, 6.56, 35.46], [-4.69, 10.23, 34.78], [-3.81, 7.21, 34.66], [-7.78, 5.79, 34.39], [-4.69, 5.97, 34.28], [-3.23, 7.99, 33.59], [-4.82, 3.68, 33.43], [-6.79, 5.09, 33.39], [-5.25, 5.14, 33.09], [-6.17, 8.06, 32.74], [-4.95, 5.55, 31.73], [-5.92, 8.45, 31.36], [1.58, 4.2, 30.95], [-4.38, 8.45, 30.96], [-4.0, 11.23, 30.88], [-6.52, 7.6, 30.19], [-3.4, 7.66, 30.04], [-7.33, 6.33, 29.85], [-2.47, 8.86, 29.57], [-3.92, 6.88, 28.93], [-4.26, 3.99, 28.67], [-6.18, 5.55, 29.07], [-1.82, 9.83, 28.57], [-2.19, 9.75, 27.14]], "relaxed_positions_A": [[-1.99, 7.1, 7.36], [-3.97, 5.69, 8.42], [-1.98, 8.31, 8.61], [-3.98, 8.7, 8.52], [-1.99, 7.2, 10.03], [-5.96, 4.43, 9.91], [-3.97, 8.54, 11.41], [-5.95, 5.6, 11.35], [-3.97, 5.75, 11.36], [-5.96, 4.35, 12.77], [-1.99, 7.2, 12.82], [-3.97, 5.69, 14.21], [-1.99, 8.47, 14.21], [-3.97, 8.6, 14.21], [-1.99, 7.2, 15.61], [-5.96, 4.35, 15.65], [-3.97, 8.53, 17.05], [-5.96, 5.62, 17.05], [-3.97, 5.76, 17.05], [-5.96, 4.35, 18.44], [-1.99, 7.2, 18.49], [-3.97, 5.69, 19.88], [-1.99, 8.47, 19.88], [-3.97, 8.6, 19.88], [-1.99, 7.16, 21.27], [-5.97, 4.33, 21.3], [-3.95, 8.53, 22.69], [-5.89, 5.6, 22.72], [-3.99, 5.74, 22.71], [-5.96, 4.4, 24.1], [-2.0, 7.14, 24.07], [-3.98, 5.69, 25.71], [-1.97, 8.3, 25.58], [-4.03, 8.56, 25.4], [-1.96, 7.04, 26.74], [-5.96, 7.1, 7.36], [0.0, 0.01, 8.42], [-5.95, 8.31, 8.61], [-0.0, 3.01, 8.52], [-5.96, 7.2, 10.03], [1.98, 4.43, 9.91], [0.0, 2.85, 11.41], [1.99, 5.6, 11.35], [-0.0, 0.06, 11.36], [1.99, 4.35, 12.77], [-5.96, 7.2, 12.82], [0.0, 0.01, 14.21], [-5.96, 8.47, 14.21], [0.0, 2.92, 14.21], [-5.96, 7.2, 15.61], [1.99, 4.35, 15.65], [0.0, 2.85, 17.05], [1.99, 5.62, 17.05], [0.0, 0.08, 17.05], [1.99, 4.35, 18.44], [-5.96, 7.2, 18.49], [0.0, 0.01, 19.88], [-5.96, 8.47, 19.88], [0.0, 2.92, 19.88], [-5.96, 7.19, 21.23], [1.95, 4.34, 21.35], [-0.02, 2.85, 22.69], [2.0, 5.59, 22.74], [-0.08, 0.06, 22.71], [1.9, 4.41, 24.18], [-6.02, 7.19, 23.98], [-3.93, 11.32, 25.47], [-5.92, 8.3, 25.44], [-0.11, 2.93, 25.58], [-6.02, 7.08, 26.63], [1.98, 7.1, 7.36], [0.0, 5.69, 8.42], [-1.98, 2.63, 8.61], [-3.98, 3.01, 8.52], [-1.99, 1.51, 10.03], [-1.99, 4.43, 9.91], [-3.97, 2.85, 11.41], [-1.98, 5.6, 11.35], [-0.0, 5.75, 11.36], [-1.99, 4.35, 12.77], [-1.99, 1.51, 12.82], [0.0, 5.69, 14.21], [-1.99, 2.78, 14.21], [-3.97, 2.92, 14.21], [-1.99, 1.51, 15.61], [-1.99, 4.35, 15.65], [-3.97, 2.85, 17.05], [-1.99, 5.62, 17.05], [0.0, 5.76, 17.05], [-1.99, 4.35, 18.44], [-1.99, 1.51, 18.49], [0.0, 5.69, 19.88], [-1.99, 2.78, 19.88], [-3.97, 2.92, 19.88], [-2.02, 1.52, 21.28], [-2.0, 4.34, 21.37], [-3.98, 2.85, 22.73], [-1.94, 5.68, 22.72], [-0.05, 5.74, 22.74], [-2.02, 4.32, 24.26], [-2.03, 1.5, 24.24], [-0.05, 5.61, 25.8], [-1.99, 2.84, 25.45], [-4.01, 2.91, 25.55], [-2.09, 1.34, 27.1], [-0.74, 7.16, 46.29], [-1.2, 6.66, 45.01], [-2.77, 6.64, 44.8], [-0.82, 5.16, 44.69], [-3.24, 3.72, 44.51], [-0.69, 7.4, 43.7], [0.2, 4.43, 43.74], [-3.77, 2.98, 43.39], [-0.63, 3.16, 43.35], [0.78, 5.22, 42.68], [-0.75, 0.9, 42.39], [-2.73, 2.31, 42.4], [-1.19, 2.38, 42.1], [-2.17, 5.26, 41.79], [-0.87, 2.84, 40.76], [-1.85, 5.67, 40.43], [-2.28, 7.14, 40.07], [-0.32, 5.72, 40.11], [0.1, 8.5, 39.91], [-2.42, 4.84, 39.23], [0.68, 5.03, 39.11], [-3.3, 3.6, 38.84], [1.55, 6.27, 38.72], [0.11, 4.25, 38.04], [-0.32, 1.45, 37.84], [-2.28, 2.87, 37.88], [2.12, 7.1, 37.53], [-0.84, 7.14, 37.23], [1.81, 6.69, 36.16], [-1.14, 6.73, 35.87], [-2.68, 6.68, 35.55], [-0.71, 5.27, 35.52], [-3.1, 3.89, 35.35], [-0.58, 7.56, 34.67], [0.3, 4.54, 34.55], [-3.68, 3.12, 34.29], [-0.58, 3.3, 34.17], [0.87, 5.32, 33.49], [-0.72, 1.01, 33.32], [-2.68, 2.42, 33.28], [-1.14, 2.47, 32.96], [-2.27, 5.15, 32.37], [-0.79, 2.88, 31.61], [-1.87, 5.7, 31.08], [-2.29, 7.23, 30.94], [-0.3, 5.82, 30.94], [0.8, 8.48, 29.47], [-2.28, 5.15, 29.7], [0.71, 5.05, 30.01], [-2.87, 4.0, 28.72], [1.58, 6.24, 29.53], [0.18, 4.23, 28.94], [-0.33, 1.58, 28.84], [-2.18, 4.11, 27.39], [2.51, 6.31, 28.25], [3.02, 4.95, 27.94], [-4.72, 10.0, 46.29], [-5.17, 9.51, 45.01], [1.2, 3.8, 44.8], [-4.79, 8.0, 44.69], [-7.21, 6.56, 44.51], [-4.66, 10.24, 43.7], [-3.77, 7.27, 43.74], [-7.74, 5.82, 43.39], [-4.61, 6.0, 43.35], [-3.19, 8.06, 42.68], [-4.72, 3.75, 42.39], [-6.7, 5.16, 42.4], [-5.16, 5.22, 42.1], [-6.14, 8.1, 41.79], [-4.84, 5.68, 40.76], [-5.82, 8.51, 40.43], [1.69, 4.3, 40.07], [-4.29, 8.56, 40.11], [-3.87, 11.35, 39.91], [-6.39, 7.69, 39.23], [-3.29, 7.87, 39.11], [-7.27, 6.44, 38.84], [-2.42, 9.11, 38.72], [-3.87, 7.09, 38.04], [-4.29, 4.29, 37.84], [-6.26, 5.72, 37.88], [-1.85, 9.94, 37.53], [-4.81, 9.98, 37.23], [-2.16, 9.53, 36.16], [-5.12, 9.57, 35.87], [1.3, 3.84, 35.55], [-4.68, 8.11, 35.52], [-7.07, 6.74, 35.35], [-4.56, 10.4, 34.67], [-3.67, 7.38, 34.55], [-7.65, 5.96, 34.29], [-4.55, 6.14, 34.17], [-3.1, 8.16, 33.49], [-4.69, 3.85, 33.32], [-6.65, 5.27, 33.28], [-5.12, 5.32, 32.96], [-5.98, 8.19, 32.74], [-4.85, 5.73, 31.59], [-5.73, 8.65, 31.38], [1.68, 4.39, 31.08], [-4.2, 8.76, 30.99], [-3.86, 11.51, 30.94], [-6.33, 7.83, 30.19], [-3.23, 8.04, 29.97], [-7.27, 6.63, 29.88], [-2.19, 9.2, 29.62], [-3.86, 7.39, 28.85], [-4.29, 4.75, 28.44], [-6.32, 5.85, 28.9], [-1.83, 10.17, 28.46], [-2.28, 9.8, 27.1]], "largest_force_eV_per_A": 0.051}, "notes_on_the_results": {"warnings": ["BaTiO₃'s bare levels, and so the dipole, are those of its partly filled plane, and may be far from a real surface's. So may the line-up, where the crystals hardly bond.", "The joined cell has rearranged, moving an atom of O in P₂O₅ by 2.3 Å, and another search could end elsewhere.", "The crystals have begun to react or mix, and the values include that. These atoms have lost at least half of their shortest bonds to their own crystal, and are bonded to the other: 1 O of P₂O₅ (from P to Ti)."]}, "run_times": ["structure search with the learned potential PET-MAD and D3 (217 atoms): 1,016 s on 16 vCPUs (AMD EPYC).", "r²SCAN+rVV10 potentials and edges of a bulk crystal in our DFT code, 2 runs (5 to 28 atoms): 7 to 17 s each on 16 vCPUs (AMD EPYC, Intel Xeon).", "HSE06 band edges of a bulk crystal in our DFT code (5 atoms): 19 s on 16 vCPUs (Intel Xeon).", "HSE06 band edges of a bulk crystal in our DFT code (28 atoms): 6 s on 60 vCPUs (AMD EPYC).", "r²SCAN+rVV10 relaxation of a slab in our DFT code, 3 runs (105 to 217 atoms): 75 to 1,458 s each on 16 vCPUs (AMD EPYC, Intel Xeon).", "r²SCAN+rVV10 single point of a slab in our DFT code, 3 runs (105 to 217 atoms): 54 to 222 s each on 16 vCPUs (AMD EPYC)."]}